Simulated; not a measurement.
{"formula": "CaYF5", "space_group": "C2/c", "property": "Bader charges", "method": {"name": "r²SCAN, with Bader's analysis of the density", "program": "our DFT code", "known_error": "In our tests on over 100 crystals, our DFT code's and VASP's mean charges of an element differed by 0.01 e in the median, and by about 0.3 e at most, in perchlorates, where our DFT code's match a calculation with all the electrons."}, "notes": ["A Bader charge is not an oxidation state: in a salt it's usually smaller, and in an alloy it also counts how the atoms share the space.", "Our own script averages the atoms' charges, and gives any maximum of the density on a bond between two like atoms of a non-metal or metalloid to those atoms.", "The remaining notes are on the crystal's structure and ground state.", "The gap of a halide in r²SCAN is typically 25 to 35% too narrow, by our tests."], "values": {"mean_charges_e": {"Ca": 1.73, "Y": 2.39, "F": -0.82}, "mean_basin_volumes_Å3": {"Ca": 12.1, "Y": 11.3, "F": 13.0}}, "structure": {"cell": {"a": 4.204, "b": 15.231, "c": 5.536, "beta": 94.11}, "sites": [["Ca", "4e", 0, 0.1804, 0.25], ["Y", "4e", 0, 0.4222, 0.25], ["F", "4e", 0, 0.8721, 0.25], ["F", "8f", 0.0019, 0.3054, 0.9957], ["F", "8f", 0.2406, 0.4576, 0.6119]], "relaxed_in": "r²SCAN", "starting_structure": "a guess, made by putting other elements into another crystal's structure, and relaxing or resizing it with learned potentials"}, "ground_state": {"method": "r²SCAN", "program": "our DFT code", "energy_above_hull_meV_per_atom": 51, "magnetic_order": "none"}, "run_times": {"this_property": ["Our DFT code, r²SCAN single point with Bader charges (14 atoms, 216 k-points): 23 s on 4 vCPUs (AMD EPYC)."]}}